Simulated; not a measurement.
{"formula": "Ba5Cd2As4O2", "space_group": "C2/m", "property": "Bader charges", "method": {"name": "r²SCAN+rVV10, with Bader's analysis of the density", "program": "our DFT code", "known_error": "In our tests on over 100 crystals, our DFT code's and VASP's mean charges of an element differed by 0.01 e in the median, and by about 0.3 e at most, in perchlorates, where our DFT code's match a calculation with all the electrons."}, "notes": ["Sites are numbered by element in the order of the structure's list, and are given only where an element's atoms differ by 0.05 e or more.", "A Bader charge is not an oxidation state: in a salt it's usually smaller, and in an alloy it also counts how the atoms share the space.", "Our own script averages the atoms' charges, and gives any maximum of the density on a bond between two like atoms of a non-metal or metalloid to those atoms."], "caution": "The crystal's structure or ground state is in some doubt; see the notes after the results.", "structure": {"cell": {"a": 16.83, "b": 4.657, "c": 11.72, "beta": 131.87}, "sites": [["Ba", "2a", 0, 0, 0], ["Ba", "4i", 0.0267, 0, 0.7036], ["Ba", "4i", 0.2827, 0, 0.6463], ["Cd", "4i", 0.2641, 0, 0.1261], ["As", "4i", 0.3583, 0, 0.002], ["As", "4i", 0.4041, 0, 0.4383], ["O", "4i", 0.132, 0, 0.3113]], "relaxed_in": "r²SCAN+rVV10", "starting_structure": "a guess, made by putting other elements into another crystal's structure, and relaxing or resizing it with learned potentials"}, "values": {"mean_charges_e": {"Ba": 1.38, "Cd": 0.36, "As": -1.17, "O": -1.46}, "charges_of_unlike_sites_e": {"Ba1": 1.36, "Ba2": 1.34, "Ba3": 1.43, "As1": -1.3, "As2": -1.04}, "mean_basin_volumes_Å3": {"Ba": 26.3, "Cd": 21.7, "As": 33.0, "O": 17.6}}, "ground_state": {"method": "r²SCAN+rVV10", "program": "our DFT code", "energy_above_hull_meV_per_atom": 0, "magnetic_order": "none"}, "notes_on_the_results": {"notes": ["The remaining notes are on the crystal's structure and ground state.", "In r²SCAN+rVV10, a gap as narrow as this crystal's is often half the real one, or less."]}, "run_times": {"this_property": ["Our DFT code, r²SCAN+rVV10 single point with Bader charges (13 atoms, 135 k-points): 12 s on 16 vCPUs (AMD EPYC)."]}}